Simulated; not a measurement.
{"series": "Covers on the 1.13 nm (111) film of Pt (fcc)", "what_changes": "the element on its upper face, at 7.5 atoms per nm²", "about": "These values are gathered from the members' own records, and the series may have further members that aren't given here. A pair of members is compared in the methods that have both. The methods disagree on it if two put it in opposite orders, each by more than any stated margin, and it's otherwise too close to tell if one is within that margin. Signs are counted likewise. A percentage is null where the mean size is within the margin. Agreement between methods doesn't show that they're right.", "quantities": [{"quantity": "the change in the ballistic conductance along [10-1], in % of the bare film's", "methods_and_checks": ["Plane-wave DFT in VASP, for perfect, free-standing cuts through the crystal, relaxed in PBEsol, and scaled to each other method's lattice. The cover has one atom in every 2 repeats of the bare film, or 7.5 per nm². It's perfectly ordered, so it changes the bands but scatters nothing. Its atoms lie 2.8 Å apart, in rows that are 4.8 Å apart and run at 60° to [10-1] and 30° to [1-21]. PBEsol+SOC has spin–orbit coupling. Sizes are nominal. The ballistic conductance counts the open channels at 300 K, and isn't a resistivity. It hasn't been checked against measurements."], "members": [{"member": "Cl", "note": "Cl atoms this close in their rows probably repel one another, so they bind more weakly than in a sparser cover, and their overlap may be much of the change in conductance.", "PBEsol": -25.0, "r²SCAN": -26.0, "RPBE": -25.0, "PBEsol+SOC": -21.0}, {"member": "F", "PBEsol": -22.0, "r²SCAN": -22.0, "RPBE": -23.0, "PBEsol+SOC": -20.0}, {"member": "H", "PBEsol": -13.0, "r²SCAN": -13.0, "RPBE": -14.0, "PBEsol+SOC": -14.0}, {"member": "N", "note": "In PBEsol the cover is unstable to its molecules at this coverage.", "PBEsol": -35.0, "r²SCAN": -35.0, "RPBE": -35.0, "PBEsol+SOC": -32.0}, {"member": "O", "PBEsol": -41.0, "r²SCAN": -42.0, "RPBE": -41.0, "PBEsol+SOC": -37.0}], "agreement": {"margin": 3.0, "all methods": {"on_each_member's_sign": {"agree": 5, "disagree": 0}, "on_each_pair's_order": {"agree": 9, "disagree": 0, "too_close_to_tell": 1}}, "r²SCAN against PBEsol": {"on_each_member's_sign": {"agree": 5, "disagree": 0}, "on_each_pair's_order": {"agree": 9, "disagree": 0, "too_close_to_tell": 1}, "mean_difference": -0.4, "mean_absolute_difference_as_percent_of_the_mean_size": 1.5, "mean_absolute_difference_in_changes_between_members_as_percent_of_their_mean_size": 4.3}, "RPBE against PBEsol": {"on_each_member's_sign": {"agree": 5, "disagree": 0}, "on_each_pair's_order": {"agree": 9, "disagree": 0, "too_close_to_tell": 1}, "mean_difference": -0.4, "mean_absolute_difference_as_percent_of_the_mean_size": 1.5, "mean_absolute_difference_in_changes_between_members_as_percent_of_their_mean_size": 4.3}, "PBEsol+SOC against PBEsol": {"on_each_member's_sign": {"agree": 5, "disagree": 0}, "on_each_pair's_order": {"agree": 9, "disagree": 0, "too_close_to_tell": 1}, "mean_difference": 2.4, "mean_absolute_difference_as_percent_of_the_mean_size": 10.3, "mean_absolute_difference_in_changes_between_members_as_percent_of_their_mean_size": 17.4}}}, {"quantity": "the change in the ballistic conductance along [1-21], in % of the bare film's", "methods_and_checks": ["Plane-wave DFT in VASP, for perfect, free-standing cuts through the crystal, relaxed in PBEsol, and scaled to each other method's lattice. The cover has one atom in every 2 repeats of the bare film, or 7.5 per nm². It's perfectly ordered, so it changes the bands but scatters nothing. Its atoms lie 2.8 Å apart, in rows that are 4.8 Å apart and run at 60° to [10-1] and 30° to [1-21]. PBEsol+SOC has spin–orbit coupling. Sizes are nominal. The ballistic conductance counts the open channels at 300 K, and isn't a resistivity. It hasn't been checked against measurements."], "members": [{"member": "Cl", "note": "Cl atoms this close in their rows probably repel one another, so they bind more weakly than in a sparser cover, and their overlap may be much of the change in conductance.", "PBEsol": -17.0, "r²SCAN": -17.0, "RPBE": -17.0, "PBEsol+SOC": -11.0}, {"member": "F", "PBEsol": -14.0, "r²SCAN": -15.0, "RPBE": -16.0, "PBEsol+SOC": -13.0}, {"member": "H", "PBEsol": -8.0, "r²SCAN": -8.0, "RPBE": -10.0, "PBEsol+SOC": -7.0}, {"member": "N", "note": "In PBEsol the cover is unstable to its molecules at this coverage.", "PBEsol": -31.0, "r²SCAN": -30.0, "RPBE": -30.0, "PBEsol+SOC": -25.0}, {"member": "O", "PBEsol": -35.0, "r²SCAN": -35.0, "RPBE": -35.0, "PBEsol+SOC": -28.0}], "agreement": {"margin": 3.0, "all methods": {"on_each_member's_sign": {"agree": 5, "disagree": 0}, "on_each_pair's_order": {"agree": 8, "disagree": 0, "too_close_to_tell": 2}}, "r²SCAN against PBEsol": {"on_each_member's_sign": {"agree": 5, "disagree": 0}, "on_each_pair's_order": {"agree": 9, "disagree": 0, "too_close_to_tell": 1}, "mean_difference": 0.0, "mean_absolute_difference_as_percent_of_the_mean_size": 1.9, "mean_absolute_difference_in_changes_between_members_as_percent_of_their_mean_size": 5.6}, "RPBE against PBEsol": {"on_each_member's_sign": {"agree": 5, "disagree": 0}, "on_each_pair's_order": {"agree": 9, "disagree": 0, "too_close_to_tell": 1}, "mean_difference": -0.6, "mean_absolute_difference_as_percent_of_the_mean_size": 4.8, "mean_absolute_difference_in_changes_between_members_as_percent_of_their_mean_size": 11.3}, "PBEsol+SOC against PBEsol": {"on_each_member's_sign": {"agree": 5, "disagree": 0}, "on_each_pair's_order": {"agree": 8, "disagree": 0, "too_close_to_tell": 2}, "mean_difference": 4.2, "mean_absolute_difference_as_percent_of_the_mean_size": 20.0, "mean_absolute_difference_in_changes_between_members_as_percent_of_their_mean_size": 23.9}}}]}